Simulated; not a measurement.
{"formula": "Ta3Mo2B6", "space_group": "Cmmm", "property": "orbital make-up of the electronic states", "method": {"name": "r²SCAN, with Löwdin's projections of the states", "program": "our DFT code", "known_error": "In our tests on 61 crystals, our DFT code and VASP agreed within 0.05 eV on a centre and 1 point on a share nine times in ten, but another choice of orbitals often changes a share by 10 to 60% of itself, and typically moves a centre by 0.1 eV, or by 0.3 for an early metal's d and 0.7 for a metal's p."}, "notes": ["Our DFT code projects the states on free atoms' orbitals, made orthogonal by Löwdin's method, and our own script averages over energy, so counts and shares are approximate.", "A shell's centre is the mean energy of the middle 80% of its filled states, over all its element's atoms, and its marks are the means around their 10% and 90% points. Its count includes its share of the bonds, so a formally empty shell has one too.", "Energies are from the Fermi level, and states are counted down to −17 eV. A shell may have gaps between its marks, so its centre is a mean and needn't be a level. Weight in a distant band can pull a mark far out, and the centre too.", "Densities of states are of both spins, and are converged to about 5%, except beside narrow peaks and in dips. Those at the Fermi level are averaged over about 0.1 eV, so beside a steep edge they take in its tail.", "The rest of the states lies in shells that aren't named, such as most elements' outer s, or in no orbital, as between the atoms. Most metals' empty p shells aren't projected on, so their neighbours' counts and shares take in part of that weight.", "These states are calculated without spin–orbit coupling, which would split Ta 5d."], "structure": {"cell": {"a": 3.114, "b": 22.539, "c": 3.23}, "sites": [["Ta", "2a", 0, 0, 0], ["Ta", "4j", 0, 0.1937, 0.5], ["Mo", "4i", 0, 0.3855, 0], ["B", "4i", 0, 0.2726, 0], ["B", "4j", 0, 0.0824, 0.5], ["B", "4j", 0, 0.4601, 0.5]], "relaxed_in": "r²SCAN", "starting_structure": "a guess, made by putting other elements into another crystal's structure, and relaxing or resizing it with learned potentials"}, "values": {"filled_shells": {"Ta 5d": {"electrons_per_atom": 3.9, "centre_eV": -4.18, "lower_mark_eV": -9.1, "upper_mark_eV": -1.1}, "Mo 4d": {"electrons_per_atom": 5.2, "centre_eV": -3.71, "lower_mark_eV": -7.5, "upper_mark_eV": -0.8}, "B 2p": {"electrons_per_atom": 2.5, "centre_eV": -5.71, "lower_mark_eV": -10.2, "upper_mark_eV": -2.9}}, "states_at_the_fermi_level_per_eV_per_atom": 0.37, "mean_states_per_eV_per_atom_in_ranges_from_the_fermi_level": {"−1.5 to 0 eV": 0.23, "−0.3 to 0 eV": 0.33, "0 to 0.3 eV": 0.36, "0 to 1.5 eV": 0.4}, "shares_at_the_fermi_level_percent": {"Ta 5d": 45, "Mo 4d": 38, "B 2p": 14, "the rest": 3}, "states_at_the_fermi_level_per_eV_per_atom_of_its_element": {"Ta 5d": 0.61, "Mo 4d": 0.78, "B 2p": 0.092}}, "ground_state": {"method": "r²SCAN", "program": "our DFT code", "energy_above_hull_meV_per_atom": 8, "magnetic_order": "none"}, "notes_on_the_results": {"notes": ["Within 1.5 eV of the Fermi level the density of states, per eV and atom and averaged over about 0.1 eV, is highest (0.59) at +1.35 eV. Within 1.5 eV of the Fermi level it is lowest (0.15) at −1.45 eV."]}, "run_times": {"this_property": ["Our DFT code, r²SCAN single point with density of states (11 atoms, 1,584 k-points, 8,820-point k-mesh for the density of states): 51 s on 16 vCPUs (AMD EPYC)."]}}